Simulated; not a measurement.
{"material": "P6₃/mmc MoS₂(0001) on P-31m SrSb₂O₆(11-20)", "family": "junctions of semiconductors and insulators", "design": {"substrate": "SrSb2O6", "film": "MoS2", "fit": 1}, "method": "One abrupt interface between two stoichiometric slabs in vacuum, at 0 K, with the film strained to the substrate. Indices are on the axes of each space group's standard setting. Each crystal was relaxed beforehand in r²SCAN+rVV10 in VASP. The learned potential PET-MAD ranked its faces and endings, and with D3 chose the arrangement, and but for magnetic metals and some other magnets set the film's thinning and inner displacements and each slab's far face, which DFT holds as they are. r²SCAN+rVV10 in our DFT code (PAW, 480 eV, dipole correction) relaxed up to 6 Å on each side of the interface, and the same atoms of each slab alone, for up to three pairs of endings. The values are those of the pair with the highest work of separation less the cost of its two cuts, which is the potential's less what the bare slabs gain in DFT. Band edges are those of the unstrained bulk crystals in HSE06, plus any spin–orbit shift from r²SCAN in VASP, lined up by the atoms' potentials in each slab's middle, and followed to the interface along any field there.", "check_against_measurements": {"summary": "The valence offsets were compared with published measurements on 103 pairs, whatever face was measured, and the conduction offsets on 40, many of them derived from measured gaps. They were 0.91 and 0.93 eV off (root mean square). Half of the valence offsets were within 0.38 eV, but 19 missed by over 1 eV, and the worst by 3.9 eV. Sorted afterwards, those with a face that is said to be made neutral by a partly filled plane, or with a warning of a field, did no better than predicting no change, and those with a gap of over 6 eV were about 1.2 eV off. The work and the dipole are unchecked. About a fifth of the library was added after this comparison: most of its magnets, ordered alloys and semimetals, every crystal of over 24 atoms, and those with Pr, Nd or a noble gas.", "properties": {"valence offset": {"bar": "missed, with a mean error in a change of 0.92 eV, against a bar of 0.35 and 1.76 for predicting no change", "least_change_taken_as_resolved": "0.95 eV"}, "conduction offset": {"bar": "missed, with a mean error in a change of 0.70 eV, against a bar of 0.35 and 1.42 for predicting no change", "least_change_taken_as_resolved": "0.95 eV"}}}, "warnings": ["Nothing tests how far the two crystals would react in time, or whether this interface could be grown. Other faces, endings or oxygen contents can give very different values."], "substrate": {"formula": "SrSb2O6", "space_group": "P-31m", "lattice_lengths_A": [5.286, 5.286, 5.347], "face": "(11-20)", "cells_in_the_ending": 1, "outer_planes_before_relaxing": "O₂, O at 0.3 Å, SrSb₂ at 1.0 Å, O at 1.6 Å", "on_the_relaxed_bare_face": "each element's outermost atom lies at a depth of 0.0 Å for O, 1.0 Å for Sr and 1.1 Å for Sb", "hse06_gap_eV": 4.86, "r2scan_rvv10_gap_without_spin_orbit_coupling_eV": 3.7, "spin_orbit_coupling_included": true, "bare_ionisation_energy_eV": 8.85, "bare_electron_affinity_eV": 3.99}, "film": {"formula": "MoS2", "space_group": "P6_3/mmc", "lattice_lengths_A": [3.175, 3.175, 12.402], "face": "(0001)", "cells_in_the_ending": 1, "outer_planes_before_relaxing": "S, Mo at 1.6 Å", "on_the_relaxed_bare_face": "each element's outermost atom lies at a depth of 0.0 Å for S and 1.6 Å for Mo", "note": "The lattice lengths are the unstrained crystal's, and the bare levels the strained film's.", "hse06_gap_eV": 1.45, "r2scan_rvv10_gap_without_spin_orbit_coupling_eV": 1.01, "spin_orbit_coupling_included": true, "bare_ionisation_energy_eV": 5.56, "bare_electron_affinity_eV": 4.12}, "fit": "6 cells of MoS₂(0001) on 1 of SrSb₂O₆(11-20), with [1-100] along [0001], in 49.0 Å² and 135 atoms; the film is strained by −2.8% and −3.9% in the plane and +2.1% along its normal", "values": {"valence_offset_eV": 3.05, "conduction_offset_eV": -0.36, "work_of_separation_J_per_m2": 0.34, "shortest_distance_across_A": 2.97, "interface_dipole_eV": -0.24, "alignment": "straddling (type I), with the lower conduction edge in MoS₂ and the higher valence edge in MoS₂"}, "standard_errors": {}, "definitions": {"valence_offset_eV": "The film's valence edge less the substrate's.", "conduction_offset_eV": "The film's conduction edge less the substrate's.", "work_of_separation_J_per_m2": "The energy to part the interface into two relaxed slabs, with the film still strained.", "shortest_distance_across_A": "The shortest distance between an atom of the substrate and one of the film.", "interface_dipole_eV": "How far joining raises the film's levels against the substrate's, from where a common vacuum level puts them."}, "search": ["the learned potential PET-MAD, with D3's dispersion, relaxed 32 placings, and has a work of separation of 0.39 J/m² for this one", "SrSb₂O₆ ends, before relaxing and in one cell of its face, in O₂, O at 0.3 Å, SrSb₂ at 1.0 Å, O at 1.6 Å", "MoS₂ ends, before relaxing and in one cell of its face, in S, Mo at 1.6 Å"], "other_endings": [], "bonding": "shortest distance across 2.97 Å (S–O, the film's atom first); contacts within 1.17 times their covalent radii and 0.7 Å of both atoms' shortest: none", "structure": {"cell_A": [[5.347, 0.0, 0.0], [0.0, 9.156, 0.0], [0.0, 0.0, 56.0]], "symbols": "O O O Sr Sb Sb O O O O O O Sr Sb Sb O O O O O O Sr Sb Sb O O O O O O Sr Sb Sb O O O O O O Sr Sb Sb O O O O O O Sr Sb Sb O O O O O O Sr Sb Sb O O O S Mo S S Mo S S Mo S S Mo S S Mo S S Mo S S Mo S S Mo S S Mo S S Mo S S Mo S S Mo S S Mo S S Mo S S Mo S S Mo S S Mo S S Mo S S Mo S S Mo S S Mo S S Mo S S Mo S S Mo S", "substrate_atoms": 63, "positions_from_the_learned_potential_A": [[1.59, 1.7, 6.91], [1.59, 7.45, 6.9], [1.15, 4.58, 7.49], [0.12, 9.15, 7.92], [2.3, 6.11, 7.97], [2.3, 3.04, 7.97], [3.58, 4.58, 8.23], [3.7, 7.31, 8.89], [3.7, 1.84, 8.89], [1.46, 6.31, 9.72], [1.46, 2.85, 9.73], [1.57, 9.15, 9.94], [5.22, 4.58, 10.49], [2.68, 1.53, 10.59], [2.68, 7.62, 10.59], [3.81, 9.15, 11.19], [3.79, 2.85, 11.59], [3.79, 6.3, 11.59], [1.57, 1.73, 12.25], [1.57, 7.43, 12.25], [1.57, 4.58, 12.59], [0.0, 9.16, 13.24], [2.67, 6.1, 13.24], [2.67, 3.05, 13.24], [3.78, 4.58, 13.89], [3.78, 7.43, 14.24], [3.78, 1.73, 14.24], [1.57, 6.3, 14.89], [1.57, 2.85, 14.89], [1.57, 9.16, 15.23], [0.0, 4.58, 15.88], [2.67, 1.53, 15.88], [2.67, 7.63, 15.88], [3.78, 9.16, 16.54], [3.78, 2.85, 16.88], [3.78, 6.3, 16.88], [1.57, 1.73, 17.53], [1.57, 7.43, 17.53], [1.57, 4.58, 17.88], [0.0, 9.16, 18.53], [2.67, 6.1, 18.53], [2.67, 3.05, 18.53], [3.78, 4.58, 19.18], [3.71, 7.5, 19.51], [3.71, 1.66, 19.51], [1.54, 6.3, 20.18], [1.54, 2.86, 20.18], [1.45, 0.0, 20.65], [0.12, 4.58, 21.29], [2.63, 1.53, 21.18], [2.63, 7.63, 21.18], [3.73, 0.0, 21.85], [3.85, 2.87, 22.03], [3.84, 6.29, 22.03], [1.62, 1.87, 22.89], [1.62, 7.3, 22.89], [1.74, 4.58, 23.57], [5.3, 0.0, 23.77], [3.02, 6.12, 23.8], [3.02, 3.04, 23.8], [4.17, 4.58, 24.3], [3.81, 7.49, 24.77], [3.8, 1.67, 24.77], [4.62, 3.05, 49.1], [0.16, 1.52, 47.51], [4.61, 3.05, 45.92], [0.17, 1.53, 42.88], [4.63, 3.06, 41.29], [0.17, 1.53, 39.7], [4.63, 3.06, 36.55], [0.18, 1.53, 34.96], [4.63, 3.06, 33.37], [0.18, 1.54, 30.34], [4.64, 3.07, 28.74], [0.2, 1.54, 27.16], [4.62, 6.1, 49.1], [0.16, 4.58, 47.51], [4.61, 6.1, 45.92], [0.17, 4.58, 42.88], [4.63, 6.11, 41.29], [0.17, 4.58, 39.7], [4.63, 6.11, 36.55], [0.18, 4.58, 34.96], [4.63, 6.11, 33.37], [0.17, 4.59, 30.35], [4.64, 6.1, 28.74], [0.19, 4.59, 27.16], [1.94, 4.58, 49.1], [2.83, 3.05, 47.51], [1.94, 4.58, 45.92], [2.85, 3.06, 42.88], [1.95, 4.58, 41.29], [2.85, 3.06, 39.7], [1.96, 4.58, 36.55], [2.85, 3.06, 34.96], [1.96, 4.58, 33.37], [2.86, 3.07, 30.35], [1.95, 4.59, 28.77], [2.84, 3.08, 27.17], [4.62, 0.0, 49.1], [0.16, 7.63, 47.51], [4.61, 0.0, 45.92], [0.17, 7.63, 42.88], [4.63, 0.0, 41.29], [0.17, 7.63, 39.7], [4.63, 0.0, 36.55], [0.18, 7.63, 34.96], [4.63, 0.0, 33.37], [0.18, 7.64, 30.34], [4.64, 0.01, 28.75], [0.2, 7.64, 27.16], [1.94, 7.63, 49.1], [2.83, 6.1, 47.51], [1.94, 7.63, 45.92], [2.85, 6.11, 42.88], [1.95, 7.63, 41.29], [2.85, 6.11, 39.7], [1.96, 7.63, 36.55], [2.85, 6.11, 34.96], [1.96, 7.63, 33.37], [2.86, 6.11, 30.35], [1.97, 7.64, 28.76], [2.84, 6.09, 27.17], [1.94, 1.53, 49.1], [2.83, 9.15, 47.51], [1.94, 1.53, 45.92], [2.85, 0.0, 42.88], [1.95, 1.53, 41.29], [2.85, 0.01, 39.7], [1.96, 1.53, 36.55], [2.85, 0.0, 34.96], [1.96, 1.53, 33.37], [2.87, 0.01, 30.35], [1.97, 1.54, 28.76], [2.86, 0.01, 27.17]], "relaxed_positions_A": [[1.59, 1.7, 6.91], [1.59, 7.45, 6.9], [1.15, 4.58, 7.49], [0.12, 9.15, 7.92], [2.3, 6.11, 7.97], [2.3, 3.04, 7.97], [3.58, 4.58, 8.23], [3.7, 7.31, 8.89], [3.7, 1.84, 8.89], [1.46, 6.31, 9.72], [1.46, 2.85, 9.73], [1.57, 9.15, 9.94], [5.22, 4.58, 10.49], [2.68, 1.53, 10.59], [2.68, 7.62, 10.59], [3.81, 9.15, 11.19], [3.79, 2.85, 11.59], [3.79, 6.3, 11.59], [1.57, 1.73, 12.25], [1.57, 7.43, 12.25], [1.57, 4.58, 12.59], [0.0, 9.16, 13.24], [2.67, 6.1, 13.24], [2.67, 3.05, 13.24], [3.78, 4.58, 13.89], [3.78, 7.43, 14.24], [3.78, 1.73, 14.24], [1.57, 6.3, 14.89], [1.57, 2.85, 14.89], [1.57, 9.16, 15.23], [0.0, 4.58, 15.88], [2.67, 1.53, 15.88], [2.67, 7.63, 15.88], [3.78, 9.16, 16.54], [3.78, 2.85, 16.88], [3.78, 6.3, 16.88], [1.57, 1.73, 17.53], [1.57, 7.43, 17.53], [1.57, 4.58, 17.88], [0.0, 9.16, 18.53], [2.67, 6.1, 18.53], [2.67, 3.05, 18.53], [3.78, 4.58, 19.18], [3.71, 7.5, 19.5], [3.71, 1.66, 19.5], [1.55, 6.3, 20.17], [1.55, 2.85, 20.17], [1.46, 0.0, 20.64], [0.15, 4.58, 21.32], [2.63, 1.53, 21.17], [2.63, 7.63, 21.17], [3.73, 0.0, 21.83], [3.86, 2.86, 22.0], [3.86, 6.3, 22.0], [1.63, 1.88, 22.87], [1.63, 7.27, 22.87], [1.77, 4.58, 23.6], [5.33, 0.0, 23.76], [3.05, 6.11, 23.77], [3.05, 3.05, 23.77], [4.24, 4.58, 24.17], [3.82, 7.48, 24.75], [3.82, 1.68, 24.75], [4.61, 3.06, 49.21], [0.16, 1.53, 47.62], [4.61, 3.06, 46.04], [0.17, 1.53, 43.0], [4.62, 3.06, 41.41], [0.17, 1.53, 39.82], [4.63, 3.06, 36.67], [0.18, 1.53, 35.08], [4.63, 3.06, 33.49], [0.18, 1.53, 30.35], [4.63, 3.06, 28.75], [0.19, 1.53, 27.17], [4.61, 6.11, 49.21], [0.16, 4.58, 47.62], [4.61, 6.11, 46.04], [0.17, 4.59, 43.0], [4.62, 6.11, 41.41], [0.17, 4.59, 39.82], [4.63, 6.11, 36.67], [0.18, 4.58, 35.08], [4.63, 6.11, 33.49], [0.16, 4.58, 30.35], [4.63, 6.11, 28.75], [0.19, 4.58, 27.17], [1.94, 4.58, 49.21], [2.83, 3.05, 47.62], [1.94, 4.58, 46.04], [2.85, 3.06, 43.0], [1.95, 4.58, 41.41], [2.84, 3.06, 39.82], [1.95, 4.59, 36.67], [2.85, 3.06, 35.08], [1.95, 4.58, 33.49], [2.86, 3.05, 30.36], [1.95, 4.58, 28.78], [2.84, 3.08, 27.18], [4.61, 0.0, 49.21], [0.16, 7.63, 47.62], [4.61, 0.0, 46.04], [0.17, 7.64, 43.0], [4.62, 0.01, 41.41], [0.17, 7.64, 39.82], [4.63, 0.01, 36.67], [0.18, 7.64, 35.08], [4.63, 0.01, 33.49], [0.18, 7.64, 30.35], [4.63, 0.01, 28.75], [0.19, 7.64, 27.17], [1.94, 7.63, 49.21], [2.83, 6.11, 47.62], [1.94, 7.63, 46.04], [2.85, 6.11, 43.0], [1.95, 7.64, 41.41], [2.84, 6.11, 39.82], [1.95, 7.64, 36.67], [2.85, 6.11, 35.08], [1.95, 7.64, 33.49], [2.86, 6.11, 30.36], [1.96, 7.64, 28.77], [2.84, 6.09, 27.18], [1.94, 1.53, 49.21], [2.83, 9.16, 47.62], [1.94, 1.53, 46.04], [2.85, 0.01, 43.0], [1.95, 1.53, 41.41], [2.84, 0.01, 39.82], [1.95, 1.53, 36.67], [2.85, 0.01, 35.08], [1.95, 1.53, 33.49], [2.86, 0.01, 30.35], [1.96, 1.53, 28.77], [2.85, 0.01, 27.17]], "largest_force_eV_per_A": 0.045}, "run_times": ["structure search with the learned potential PET-MAD and D3 (135 atoms): 242 s on 16 vCPUs (AMD EPYC).", "r²SCAN+rVV10 potentials and edges of a bulk crystal in our DFT code, 2 runs (6 to 9 atoms): 5 s each on 16 vCPUs (AMD EPYC, Intel Xeon).", "HSE06 band edges of a bulk crystal in our DFT code, 2 runs (6 to 9 atoms): 6 to 9 s each on 16 vCPUs (AMD EPYC).", "r²SCAN+rVV10 relaxation of a slab in our DFT code, 3 runs (63 to 135 atoms): 42 to 495 s each on 16 vCPUs (AMD EPYC).", "r²SCAN+rVV10 single point of a slab in our DFT code, 3 runs (63 to 135 atoms): 26 to 135 s each on 16 vCPUs (AMD EPYC, Intel Xeon)."]}